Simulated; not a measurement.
{"formula": "Rb2PoCl4", "space_group": "I4/mmm", "property": "band gap", "method": {"name": "HSE06, without phonons or spin–orbit coupling, but for the values that name the coupling", "program": "dft", "known_error": "In our tests on 150 semiconductors to which it gave 1 to 4 eV, HSE06 missed the measured gap by 0.3 eV on average, and was up to about 1 eV too narrow in ionic ones."}, "notes": ["HSE06's band edges were sought on its k-mesh, at points where the ground state's bands lie at or near their edges, and where its own levels pointed to a narrower gap. So a place that symmetry doesn't fix is usually taken from those bands, and is only rough.", "The change that spin–orbit coupling makes to the gap is from HSE06 made self-consistent with it.", "In our tests on 16 gaps under 4 eV, HSE06 with the coupling was 0.2 eV narrower than measured on average, and it can be 1 eV narrower in an ionic crystal.", "Coordinates of k are in the reciprocal axes of the conventional cell.", "The remaining notes are on the crystal's structure and ground state.", "Rough estimates, from structures that learned potentials relaxed, put some other structures of this formula higher, and DFT didn't calculate them.", "Nearly all the compounds of Po from which the hull is built are copies of like elements' compounds, so a missing competing phase is likelier than usual."], "structure": {"cell": {"a": 7.474, "c": 8.367}, "sites": [["Rb", "4d", 0, 0.5, 0.25], ["Po", "2a", 0, 0, 0], ["Cl", "8h", 0.253, 0.253, 0]], "relaxed_in": "r²SCAN+rVV10", "starting_structure": "a guess, made by putting other elements into another crystal's structure, with its cell estimated from like compounds, by learned potentials and a fit to DFT's volumes"}, "values": {"band_gap_eV": 2.9, "gap_type": "indirect", "valence_top_at": "zone-boundary point k = (0, 0, 1)", "conduction_bottom_at": "near k = (0.56, 0, 0.03)", "least_direct_gap_eV": 3.05, "least_direct_gap_at": "near k = (0.67, 0, 0)", "band_gap_with_spin_orbit_eV": 3.35, "least_direct_gap_with_spin_orbit_eV": 3.43}, "ground_state": {"method": "r²SCAN+rVV10", "program": "dft", "energy_above_hull_meV_per_atom": 49, "band_gap_eV": 2.23, "band_gap_with_spin_orbit_eV": 2.56, "magnetic_order": "none"}, "notes_on_the_results": {"notes": ["The remaining notes are on the crystal's structure and ground state.", "One compound that might be among its lowest competing phases, Rb₅Po₆Cl₁₆ (structure by analogy, space group P4/mbm, with 54 atoms in its primitive cell), went uncalculated, so the energy above the hull may be too low."]}, "run_times": {"this_property": ["HSE06 single point with band energies, 2 runs (7 atoms): 16 s (45 k-points, bands at 5 k-points) and 30 s (16 k-points, bands at 2 k-points) on 16 vCPUs (Intel Xeon).", "HSE06+SOC single point with band energies (7 atoms, 16 k-points, bands at 2 k-points): 65 s on 16 vCPUs (Intel Xeon).", "Together these used 30 vCPU-minutes."]}}